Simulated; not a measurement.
{"series": "Pairs of Mg on a site of Zr with a defect on a site of Zr in monoclinic ZrO2, at the charge -2", "what_changes": "the partner", "about": "These values are gathered from the members' own records, and the series may have further members that aren't given here. A pair of members is compared in the methods that have both. The methods disagree on it if two put it in opposite orders, each by more than any stated margin, and it's otherwise too close to tell if one is within that margin. Signs are counted likewise. A percentage is null where the mean size is within the margin. Agreement between methods doesn't show that they're right.", "quantities": [{"quantity": "the relaxation volume with the Fermi level tied to the valence band's edge, in Å³", "methods_and_checks": ["Plane-wave PAW DFT, from supercells' stresses, with each method on its own lattice. Against measurements, and as a share of their mean size, HSE06 missed the volumes of 12 dopants in Si, Ge, GaAs and diamond by 20% on average, the pressure shifts of 16 levels in Si, Ge, GaAs and InP by 19%, and the traceless dipoles of 6 defects in Si and diamond by 26%, with every clear sign right. Most of those levels' shifts are largely the band's own. No other host was checked, and so no oxide or nitride."], "members": [{"member": "Ge on a site of Zr", "HSE06": -2.4, "DD-r²SCAN": 0.3, "r²SCAN": 0.1}, {"member": "Mg on a site of Zr", "HSE06": -1.8, "DD-r²SCAN": 1.0, "r²SCAN": 0.6}, {"member": "Nb on a site of Zr", "HSE06": -1.8, "DD-r²SCAN": 0.5, "r²SCAN": 0.0}, {"member": "Si on a site of Zr", "HSE06": 1.0, "DD-r²SCAN": 4.0, "r²SCAN": 3.8}, {"member": "Ta on a site of Zr", "HSE06": -2.1, "DD-r²SCAN": 0.2, "r²SCAN": -0.7}, {"member": "Ti on a site of Zr", "HSE06": -4.2, "DD-r²SCAN": -2.3, "r²SCAN": -2.7}], "agreement": {"margin": 0.7, "all methods": {"on_each_member's_sign": {"agree": 2, "disagree": 1, "too_close_to_tell": 3}, "on_each_pair's_order": {"agree": 9, "disagree": 0, "too_close_to_tell": 6}}, "DD-r²SCAN against HSE06": {"on_each_member's_sign": {"agree": 2, "disagree": 1, "too_close_to_tell": 3}, "on_each_pair's_order": {"agree": 9, "disagree": 0, "too_close_to_tell": 6}, "mean_difference": 2.5, "mean_absolute_difference_as_percent_of_the_mean_size": 112.8, "mean_absolute_difference_in_changes_between_members_as_percent_of_their_mean_size": 26.3}, "r²SCAN against HSE06": {"on_each_member's_sign": {"agree": 2, "disagree": 0, "too_close_to_tell": 4}, "on_each_pair's_order": {"agree": 9, "disagree": 0, "too_close_to_tell": 6}, "mean_difference": 2.07, "mean_absolute_difference_as_percent_of_the_mean_size": 93.2, "mean_absolute_difference_in_changes_between_members_as_percent_of_their_mean_size": 37.7}}}]}